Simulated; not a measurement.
{"formula": "CaAsO3", "space_group": "P-1", "property": "orbital make-up of the electronic states", "method": {"name": "r²SCAN, with Löwdin's projections of the states", "program": "our DFT code", "known_error": "In our tests on 61 crystals, our DFT code and VASP agreed within 0.05 eV on a centre and 1 point on a share nine times in ten, but another choice of orbitals often changes a share by 10 to 60% of itself, and typically moves a centre by 0.1 eV, or by 0.3 for an early metal's d and 0.7 for a metal's p."}, "notes": ["Our DFT code projects the states on free atoms' orbitals, made orthogonal by Löwdin's method, and our own script averages over energy, so counts and shares are approximate.", "A shell's centre is the mean energy of the middle 80% of its filled states, over all its element's atoms, and its marks are the means around their 10% and 90% points. Its count includes its share of the bonds, so a formally empty shell has one too.", "What a shell has below the lowest energy that is counted, as in the 2s bands of N, O and F, is left out, so its count can be short.", "Energies are from the valence-band top, and states are counted down to −12 eV, or −17 for As 4s. A shell may have gaps between its marks, so its centre is a mean and needn't be a level. Weight in a distant band can pull a mark far out, and the centre too.", "The shares of the highest filled and the lowest empty state are means over any states that are degenerate with them. Those within 0.3 eV can differ, since a flatter band nearby can outweigh that state.", "The rest of the states lies in shells that aren't named, such as most elements' outer s, or in no orbital, as between the atoms. Most metals' empty p shells aren't projected on, so their neighbours' counts and shares take in part of that weight.", "The empty d shell of Ca is projected on for the shares, and not for the counts.", "The d shell of Ca is wide enough to take in part of the neighbours' states, so its weight in the filled states can be too high.", "The remaining notes are on the crystal's structure and ground state.", "The gap in r²SCAN is typically 20 to 30% too narrow, by our tests."], "structure": {"cell": {"a": 6.812, "b": 6.866, "c": 6.742, "alpha": 94.02, "beta": 109.9, "gamma": 99.83}, "sites": [["Ca", "2i", 0.2476, 0.3464, 0.3092], ["Ca", "2i", 0.2501, 0.8794, 0.5956], ["As", "2i", 0.2764, 0.3659, 0.7922], ["As", "2i", 0.2823, 0.8298, 0.1296], ["O", "2i", 0.1176, 0.8189, 0.8787], ["O", "2i", 0.1187, 0.201, 0.5649], ["O", "2i", 0.1945, 0.6601, 0.2623], ["O", "2i", 0.3489, 0.0471, 0.2938], ["O", "2i", 0.3962, 0.5377, 0.6701], ["O", "2i", 0.4698, 0.1887, 0.8778]], "relaxed_in": "r²SCAN", "starting_structure": "a guess, made by putting other elements into another crystal's structure, and relaxing or resizing it with learned potentials"}, "values": {"filled_shells": {"As 4s": {"electrons_per_atom": 0.9, "centre_eV": -7.32, "lower_mark_eV": -9.7, "upper_mark_eV": -0.4}, "As 4p": {"electrons_per_atom": 1.5, "centre_eV": -4.12, "lower_mark_eV": -6.2, "upper_mark_eV": -0.8}, "O 2p": {"electrons_per_atom": 5.1, "centre_eV": -2.61, "lower_mark_eV": -5.9, "upper_mark_eV": -1.0}}, "shares_within_0.3_eV_of_the_valence_band_top_percent": {"O 2p": 62, "As 4p": 18, "As 4s": 13, "Ca 3d": 3, "the rest": 4}, "shares_within_0.3_eV_of_the_conduction_band_bottom_percent": {"As 4p": 32, "O 2p": 23, "As 4s": 15, "Ca 3d": 8, "the rest": 23}, "shares_of_the_highest_filled_state_percent": {"O 2p": 64, "As 4p": 17, "As 4s": 14, "Ca 3d": 1, "the rest": 3}, "shares_of_the_lowest_empty_state_percent": {"As 4p": 28, "O 2p": 23, "As 4s": 14, "Ca 3d": 5, "the rest": 30}}, "ground_state": {"method": "r²SCAN", "program": "our DFT code", "energy_above_hull_meV_per_atom": 0, "magnetic_order": "none"}, "run_times": {"this_property": ["Our DFT code, r²SCAN single point with density of states, 2 runs (20 atoms, 4×4×4 k-mesh, 9×9×9 k-mesh for the density of states): 49 to 63 s each on 16 vCPUs (AMD EPYC).", "Of these, the runs added for the analysis of the shells (methods run: r²SCAN) used 17 vCPU-minutes.", "Of these, the runs added for the analysis of the band edges (methods run: r²SCAN) used 13 vCPU-minutes.", "A calculation may also rest on runs that weren't added for it."]}}